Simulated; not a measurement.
{"series": "Adsorption of GaMe3 on hydroxylated Al₂O₃", "what_changes": "its form and face", "about": "These values are gathered from the members' own records, and the series may have further members that aren't given here. A pair of members is compared in the methods that have both. The methods disagree on it if two put it in opposite orders, each by more than any stated margin, and it's otherwise too close to tell if one is within that margin. Signs are counted likewise. A percentage is null where the mean size is within the margin. Agreement between methods doesn't show that they're right.", "quantities": [{"quantity": "adsorption energy, in eV", "methods_and_checks": ["Plane-wave PAW DFT, with one adsorbate in a periodic slab's cell. A learned potential proposed the poses, r²SCAN+rVV10 relaxed the best, and the other functionals took its lowest structure, which they relaxed again on metals and left as it was elsewhere, so another form may be lower in them. Each value is for the lowest structure found in which the adsorbate stays whole, counted from the clean slab and the free adsorbate, and is negative for binding. A member that reacted in every start, or in effect in its lowest structure, is missing. Reactions weren't searched for and no barrier was calculated, so a member with no remark on a lower product may be only metastable too. Members can also differ in their cell, as each one's coverage shows, and unlike surfaces in their slab's thickness and in how fully they're ended."], "members": [{"member": "hydroxylated α-Al₂O₃(0001), with 15.3 bridging OH per nm²", "note": "0.7 per nm²; Ga bonded to the surface's O at 2.12 Å; its class is unchecked against measurements", "r²SCAN+rVV10": -1.2, "rev-vdW-DF2": -0.99, "RPBE-D3": -1.0, "HSE06-D3": -1.24, "ωB97M-V": -1.2}, {"member": "hydroxylated α-Al₂O₃(1-102), with 4.1 terminal OH and 4.1 bridging OH per nm²", "note": "0.8 per nm²; Ga bonded to the surface's O at 2.06 Å; counted from a metastable form of the clean slab; its class is unchecked against measurements", "r²SCAN+rVV10": -1.32, "rev-vdW-DF2": -1.0, "RPBE-D3": -1.04, "HSE06-D3": -1.38, "ωB97M-V": -1.32}, {"member": "amorphous Al₂O₃ with 7.2 OH per nm²", "note": "0.9 per nm²; Ga bonded to the surface's O at 2.06 Å, with 1 O–H bond of the slab opened; counted from a metastable form of the clean slab; its class is unchecked against measurements", "r²SCAN+rVV10": -1.35, "rev-vdW-DF2": -1.08, "RPBE-D3": -1.06, "HSE06-D3": -1.38, "ωB97M-V": -1.34}], "agreement": {"margin": 0.05, "all methods": {"on_each_member's_sign": {"agree": 3, "disagree": 0}, "on_each_pair's_order": {"agree": 1, "disagree": 0, "too_close_to_tell": 2}}, "rev-vdW-DF2 against r²SCAN+rVV10": {"on_each_member's_sign": {"agree": 3, "disagree": 0}, "on_each_pair's_order": {"agree": 1, "disagree": 0, "too_close_to_tell": 2}, "mean_difference": 0.267, "mean_absolute_difference_as_percent_of_the_mean_size": 20.7, "mean_absolute_difference_in_changes_between_members_as_percent_of_their_mean_size": 73.3}, "RPBE-D3 against r²SCAN+rVV10": {"on_each_member's_sign": {"agree": 3, "disagree": 0}, "on_each_pair's_order": {"agree": 1, "disagree": 0, "too_close_to_tell": 2}, "mean_difference": 0.257, "mean_absolute_difference_as_percent_of_the_mean_size": 19.9, "mean_absolute_difference_in_changes_between_members_as_percent_of_their_mean_size": 60.0}, "HSE06-D3 against r²SCAN+rVV10": {"on_each_member's_sign": {"agree": 3, "disagree": 0}, "on_each_pair's_order": {"agree": 2, "disagree": 0, "too_close_to_tell": 1}, "mean_difference": -0.0433, "mean_absolute_difference_as_percent_of_the_mean_size": 3.4, "mean_absolute_difference_in_changes_between_members_as_percent_of_their_mean_size": 20.0}, "ωB97M-V against r²SCAN+rVV10": {"on_each_member's_sign": {"agree": 3, "disagree": 0}, "on_each_pair's_order": {"agree": 2, "disagree": 0, "too_close_to_tell": 1}, "mean_difference": 0.00333, "mean_absolute_difference_as_percent_of_the_mean_size": 0.3, "mean_absolute_difference_in_changes_between_members_as_percent_of_their_mean_size": 6.7}}}]}